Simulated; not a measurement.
{"series": "Adsorption of HBr on H-ended (100) faces, beyond DFT", "what_changes": "the semiconductor", "about": "These values are gathered from the members' own records, and the series may have further members that aren't given here. A pair of members is compared in the methods that have both. The methods disagree on it if two put it in opposite orders, each by more than any stated margin, and it's otherwise too close to tell if one is within that margin. Signs are counted likewise. A percentage is null where the mean size is within the margin. Agreement between methods doesn't show that they're right.", "quantities": [{"quantity": "adsorption energy, in eV", "methods_and_checks": ["Plane-wave PAW DFT, with one adsorbate in a periodic slab's cell. A learned potential proposed the poses, r²SCAN+rVV10 relaxed the best, and the other functionals took its lowest structure, which they relaxed again on metals and left as it was elsewhere, so another form may be lower in them. Each value is for the lowest structure found in which the adsorbate stays whole, counted from the clean slab and the free adsorbate, and is negative for binding. A member that reacted in every start, or in effect in its lowest structure, is missing. Reactions weren't searched for and no barrier was calculated, so a member with no remark on a lower product may be only metastable too. Members can also differ in their cell, as each one's coverage shows, and unlike surfaces in their slab's thickness and in how fully they're ended. The methods beyond DFT are single points on r²SCAN+rVV10's structures. The RPA takes the whole slab and PBEsol's orbitals, and rSE adds renormalised single excitations. A CCSD(T)-corrected value is RPA+rSE's on the slab, or failing that r²SCAN+rVV10's, plus CCSD(T)'s difference from it on a capped cluster."], "members": [{"member": "Si(100)-(2×1), with one H on each dimer atom", "note": "0.8 per nm²; no bond to the surface; in r²SCAN+rVV10 its class is unchecked against measurements; in CCSD(T) its class is unchecked against measurements", "CCSD(T)-corrected": -0.18, "RPA+rSE": -0.17, "RPA": -0.11, "r²SCAN+rVV10": -0.17, "rev-vdW-DF2": -0.17, "RPBE-D3": -0.17, "HSE06-D3": -0.26, "ωB97M-V": -0.19}, {"member": "Si₀.₅Ge₀.₅(100)-(2×1), with one H on each dimer atom", "note": "0.8 per nm²; no bond to the surface; in r²SCAN+rVV10 its class is unchecked against measurements; in RPA+rSE its class is unchecked against measurements", "RPA+rSE": -0.21, "RPA": -0.14, "r²SCAN+rVV10": -0.2, "rev-vdW-DF2": -0.19, "RPBE-D3": -0.21, "HSE06-D3": -0.29, "ωB97M-V": -0.22}], "agreement": {"margin": 0.05, "all methods": {"on_each_member's_sign": {"agree": 2, "disagree": 0}, "on_each_pair's_order": {"agree": 0, "disagree": 0, "too_close_to_tell": 1}}, "RPA against RPA+rSE": {"on_each_member's_sign": {"agree": 2, "disagree": 0}, "on_each_pair's_order": {"agree": 0, "disagree": 0, "too_close_to_tell": 1}, "mean_difference": 0.065, "mean_absolute_difference_as_percent_of_the_mean_size": 34.2, "mean_absolute_difference_in_changes_between_members_as_percent_of_their_mean_size": null}, "r²SCAN+rVV10 against RPA+rSE": {"on_each_member's_sign": {"agree": 2, "disagree": 0}, "on_each_pair's_order": {"agree": 0, "disagree": 0, "too_close_to_tell": 1}, "mean_difference": 0.005, "mean_absolute_difference_as_percent_of_the_mean_size": 2.6, "mean_absolute_difference_in_changes_between_members_as_percent_of_their_mean_size": null}, "rev-vdW-DF2 against RPA+rSE": {"on_each_member's_sign": {"agree": 2, "disagree": 0}, "on_each_pair's_order": {"agree": 0, "disagree": 0, "too_close_to_tell": 1}, "mean_difference": 0.01, "mean_absolute_difference_as_percent_of_the_mean_size": 5.3, "mean_absolute_difference_in_changes_between_members_as_percent_of_their_mean_size": null}, "RPBE-D3 against RPA+rSE": {"on_each_member's_sign": {"agree": 2, "disagree": 0}, "on_each_pair's_order": {"agree": 0, "disagree": 0, "too_close_to_tell": 1}, "mean_difference": 0.0, "mean_absolute_difference_as_percent_of_the_mean_size": 0.0, "mean_absolute_difference_in_changes_between_members_as_percent_of_their_mean_size": null}, "HSE06-D3 against RPA+rSE": {"on_each_member's_sign": {"agree": 2, "disagree": 0}, "on_each_pair's_order": {"agree": 0, "disagree": 0, "too_close_to_tell": 1}, "mean_difference": -0.085, "mean_absolute_difference_as_percent_of_the_mean_size": 44.7, "mean_absolute_difference_in_changes_between_members_as_percent_of_their_mean_size": null}, "ωB97M-V against RPA+rSE": {"on_each_member's_sign": {"agree": 2, "disagree": 0}, "on_each_pair's_order": {"agree": 0, "disagree": 0, "too_close_to_tell": 1}, "mean_difference": -0.015, "mean_absolute_difference_as_percent_of_the_mean_size": 7.9, "mean_absolute_difference_in_changes_between_members_as_percent_of_their_mean_size": null}}}]}